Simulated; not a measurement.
{"material": "Pnma Cd₂GeAs₄(001) on Fm-3m ScN(100)", "family": "junctions of semiconductors and insulators", "design": {"substrate": "ScN", "film": "Cd2GeAs4", "fit": 1}, "method": "One abrupt interface between two stoichiometric slabs in vacuum, at 0 K, with the film strained to the substrate. Indices are on the axes of each space group's standard setting. Each crystal was relaxed beforehand in r²SCAN+rVV10 in VASP. The learned potential PET-MAD ranked its faces and endings, and with D3 chose the arrangement, and but for magnetic metals and some other magnets set the film's thinning and inner displacements and each slab's far face, which DFT holds as they are. r²SCAN+rVV10 in our DFT code (PAW, 480 eV, dipole correction) relaxed up to 6 Å on each side of the interface, and the same atoms of each slab alone, for up to three pairs of endings. The values are those of the pair with the highest work of separation less the cost of its two cuts, which is the potential's less what the bare slabs gain in DFT. Band edges are those of the unstrained bulk crystals in HSE06, plus any spin–orbit shift, lined up by the atoms' potentials in each slab's middle, and followed to the interface along any field there. The spin–orbit shifts of Cd₂GeAs₄ are from r²SCAN in VASP.", "check_against_measurements": {"summary": "The valence offsets were compared with published measurements on 103 pairs, whatever face was measured, and the conduction offsets on 40, many of them derived from measured gaps. They were 0.91 and 0.93 eV off (root mean square). Half of the valence offsets were within 0.38 eV, but 19 missed by over 1 eV, and the worst by 3.9 eV. Sorted afterwards, those with a face that is said to be made neutral by a partly filled plane, or with a warning of a field, did no better than predicting no change, and those with a gap of over 6 eV were about 1.2 eV off. The work and the dipole are unchecked. About a fifth of the library was added after this comparison: most of its magnets, ordered alloys and semimetals, every crystal of over 24 atoms, and those with Pr, Nd or a noble gas.", "properties": {"valence offset": {"bar": "missed, with a mean error in a change of 0.92 eV, against a bar of 0.35 and 1.76 for predicting no change", "least_change_taken_as_resolved": "0.95 eV"}, "conduction offset": {"bar": "missed, with a mean error in a change of 0.70 eV, against a bar of 0.35 and 1.42 for predicting no change", "least_change_taken_as_resolved": "0.95 eV"}}}, "known_limit": "Our DFT code often warns that a k-mesh, which is shifted off Γ, lacks the crystal's symmetry. For 107 bulk crystals with that warning, the HSE06 gaps were within 0.1 eV of VASP's. Its effect on the slabs is untested.", "warnings": ["Only those faces of Cd₂GeAs₄ that have small cells were tried, so it may have one of lower energy.", "Nothing tests how far the two crystals would react in time, or whether this interface could be grown. Other faces, endings or oxygen contents can give very different values."], "caution": "Some of these results are doubtful; see the notes after them.", "substrate": {"formula": "ScN", "space_group": "Fm-3m", "lattice_lengths_A": [4.503, 4.503, 4.503], "face": "(100)", "cells_in_the_ending": 1, "outer_planes_before_relaxing": "ScN, ScN at 2.3 Å", "on_the_relaxed_bare_face": "each element's outermost atom lies at a depth of 0.0 Å for N and 0.0 Å for Sc", "hse06_gap_eV": 0.92, "r2scan_rvv10_gap_without_spin_orbit_coupling_eV": 0.32, "spin_orbit_coupling_included": false, "bare_ionisation_energy_eV": 4.22, "bare_electron_affinity_eV": 3.3}, "film": {"formula": "Cd2GeAs4", "space_group": "Pnma", "lattice_lengths_A": [7.23, 7.416, 12.73], "face": "(001)", "cells_in_the_ending": 1, "outer_planes_before_relaxing": "As₂, Cd₂ at 0.6 Å, GeAs at 1.2 Å, As at 1.7 Å", "on_the_relaxed_bare_face": "each element's outermost atom lies at a depth of 0.0 Å for As, 1.1 Å for Cd and 1.4 Å for Ge", "note": "The lattice lengths are the unstrained crystal's, and the bare levels the strained film's.", "hse06_gap_eV": 0.73, "r2scan_rvv10_gap_without_spin_orbit_coupling_eV": 0.57, "spin_orbit_coupling_included": true, "bare_ionisation_energy_eV": 4.76, "bare_electron_affinity_eV": 4.03}, "fit": "1 cell of Cd₂GeAs₄(001) on 5 of ScN(100), with [010] along [01-3], in 50.7 Å² and 156 atoms; the film is strained by −1.5% and −4.0% in the plane and +2.6% along its normal", "values": {"valence_offset_eV": 0.62, "conduction_offset_eV": 0.43, "work_of_separation_J_per_m2": 0.54, "shortest_distance_across_A": 2.42, "interface_dipole_eV": 1.15, "alignment": "staggered (type II), with the lower conduction edge in ScN and the higher valence edge in Cd₂GeAs₄"}, "standard_errors": {"valence_offset_eV": 0.2, "conduction_offset_eV": 0.2, "interface_dipole_eV": 0.2}, "definitions": {"valence_offset_eV": "The film's valence edge less the substrate's.", "conduction_offset_eV": "The film's conduction edge less the substrate's.", "work_of_separation_J_per_m2": "The energy to part the interface into two relaxed slabs, with the film still strained.", "shortest_distance_across_A": "The shortest distance between an atom of the substrate and one of the film.", "interface_dipole_eV": "How far joining raises the film's levels against the substrate's, from where a common vacuum level puts them.", "standard_errors": "Rough allowances for tied endings, a field in a slab, charge in r²SCAN's bands or a semimetal's gap on the k-mesh. They aren't statistical, and leave out the method's own error."}, "search": ["the learned potential PET-MAD, with D3's dispersion, relaxed 32 placings, and has a work of separation of 0.71 J/m² for this one", "ScN ends, before relaxing and in one cell of its face, in ScN, ScN at 2.3 Å", "Cd₂GeAs₄ ends, before relaxing and in one cell of its face, in As₂, Cd₂ at 0.6 Å, GeAs at 1.2 Å, As at 1.7 Å"], "other_endings": [], "bonding": "shortest distance across 2.42 Å (Cd–N, the film's atom first); contacts within 1.17 times their covalent radii and 0.7 Å of both atoms' shortest: Cd–N 2.0 per nm² at 2.42 Å, As–Sc 5.9 per nm² at 2.75–3.00 Å", "structure": {"cell_A": [[3.184, 6.369, 0.0], [-6.369, 3.184, 0.0], [0.0, 0.0, 60.48]], "symbols": "Sc N Sc N Sc N Sc N Sc N Sc N Sc N Sc N Sc N Sc N Sc N Sc N Sc N Sc N Sc N Sc N Sc N Sc N Sc N Sc N Sc N Sc N Sc N Sc N Sc N Sc N Sc N Sc N Sc N Sc N Sc N Sc N Sc N Sc N Sc N Sc N Sc N Sc N Sc N Sc N Sc N Sc N Sc N Sc N Sc N Sc N Sc N Sc N Sc N Sc N As As Cd Cd Ge As As As As Ge Cd Cd As As As As Cd Cd Ge As As As As Ge Cd Cd As As As As Cd Cd Ge As As As As Ge Cd Cd As As As As Cd Cd Ge As As As As Ge Cd Cd As As", "substrate_atoms": 100, "positions_from_the_learned_potential_A": [[-1.59, 4.78, 6.8], [-3.18, 3.18, 6.77], [-3.18, 3.18, 8.97], [-1.59, 4.78, 8.96], [-1.59, 4.78, 11.19], [-3.18, 3.18, 11.19], [-3.18, 3.18, 13.44], [-1.59, 4.78, 13.44], [-1.59, 4.78, 15.7], [-3.18, 3.18, 15.7], [-3.18, 3.18, 17.95], [-1.59, 4.78, 17.95], [-1.59, 4.78, 20.2], [-3.18, 3.18, 20.2], [-3.18, 3.18, 22.42], [-1.59, 4.78, 22.4], [-1.59, 4.78, 24.64], [-3.19, 3.19, 24.62], [-3.2, 3.2, 26.82], [-1.6, 4.73, 26.77], [-1.59, 7.96, 6.8], [-3.18, 6.37, 6.77], [-3.18, 6.37, 8.97], [-1.59, 7.96, 8.96], [-1.59, 7.96, 11.19], [-3.18, 6.37, 11.19], [-3.18, 6.37, 13.44], [-1.59, 7.96, 13.44], [-1.59, 7.96, 15.7], [-3.18, 6.37, 15.7], [-3.18, 6.37, 17.95], [-1.59, 7.96, 17.95], [-1.59, 7.96, 20.2], [-3.18, 6.37, 20.2], [-3.18, 6.37, 22.41], [-1.6, 7.96, 22.4], [-1.6, 7.96, 24.64], [-3.2, 6.38, 24.67], [-3.14, 6.36, 26.92], [-1.6, 7.99, 26.75], [-4.78, 4.78, 6.8], [-3.18, 9.55, 6.77], [-6.37, 3.18, 8.97], [-4.78, 4.78, 8.96], [-4.78, 4.78, 11.19], [0.0, 0.0, 11.19], [-6.37, 3.18, 13.44], [-4.78, 4.78, 13.44], [-4.78, 4.78, 15.7], [-6.37, 3.18, 15.7], [-6.37, 3.18, 17.95], [-4.78, 4.78, 17.95], [-4.78, 4.78, 20.2], [-6.37, 3.18, 20.2], [-6.37, 3.19, 22.42], [-4.78, 4.78, 22.41], [-4.76, 4.79, 24.65], [3.17, 6.36, 24.66], [-6.34, 3.2, 26.82], [-4.79, 4.78, 26.82], [1.59, 4.78, 6.8], [0.0, 3.18, 6.77], [0.0, 3.18, 8.97], [1.59, 4.78, 8.96], [1.59, 4.78, 11.19], [0.0, 3.18, 11.19], [0.0, 3.18, 13.44], [1.59, 4.78, 13.44], [1.59, 4.78, 15.7], [0.0, 3.18, 15.7], [0.0, 3.18, 17.95], [1.59, 4.78, 17.95], [1.59, 4.78, 20.2], [0.0, 3.18, 20.2], [-0.0, 3.18, 22.42], [1.59, 4.78, 22.44], [1.59, 4.78, 24.63], [0.02, 3.2, 24.67], [-0.03, 3.15, 26.82], [1.58, 4.79, 27.1], [-1.59, 1.59, 6.8], [0.0, 6.37, 6.77], [0.0, 6.37, 8.97], [-1.59, 1.59, 8.96], [-1.59, 1.59, 11.19], [0.0, 6.37, 11.19], [0.0, 6.37, 13.44], [-1.59, 1.59, 13.44], [-1.59, 1.59, 15.7], [0.0, 6.37, 15.7], [0.0, 6.37, 17.95], [-1.59, 1.59, 17.95], [-1.59, 1.59, 20.2], [0.0, 6.37, 20.2], [-0.0, 6.37, 22.41], [-1.59, 1.59, 22.41], [-1.6, 1.59, 24.64], [0.01, 6.35, 24.66], [-0.03, 6.41, 26.84], [-1.57, 1.57, 26.8], [1.71, 4.54, 53.71], [0.05, 1.22, 53.71], [-4.18, 3.38, 52.6], [-2.57, 6.64, 52.6], [0.27, 3.19, 52.33], [1.51, 6.55, 52.35], [-1.85, 4.25, 51.77], [-1.63, 8.12, 50.57], [-5.0, 5.82, 50.16], [2.62, 5.99, 50.19], [-2.7, 2.93, 49.5], [-1.29, 5.73, 49.5], [1.06, 4.68, 48.92], [-0.47, 1.66, 48.92], [-2.11, 6.27, 47.01], [-3.64, 3.27, 47.01], [0.43, 1.32, 46.45], [1.9, 4.17, 46.44], [-0.5, 7.57, 45.77], [-1.83, 4.24, 45.74], [1.58, 6.51, 45.22], [1.22, 2.72, 44.21], [-1.74, 8.18, 43.7], [-3.06, 4.85, 43.67], [-0.82, 1.54, 42.99], [0.9, 5.06, 42.99], [-1.46, 6.15, 42.42], [-3.11, 2.78, 42.42], [1.72, 4.55, 40.48], [0.07, 1.18, 40.48], [-4.0, 3.14, 39.91], [-2.28, 6.66, 39.92], [0.12, 3.25, 39.23], [1.44, 6.58, 39.2], [-1.96, 4.32, 38.69], [-1.6, 8.1, 37.68], [-5.01, 5.83, 37.16], [2.68, 5.97, 37.13], [-2.75, 2.91, 36.46], [-1.29, 5.77, 36.46], [1.07, 4.68, 35.89], [-0.46, 1.67, 35.89], [-2.11, 6.34, 34.02], [-3.66, 3.3, 33.99], [0.37, 1.24, 33.36], [1.86, 4.12, 33.4], [-0.49, 7.59, 32.76], [-1.76, 4.27, 32.84], [1.53, 6.4, 32.14], [1.42, 2.84, 31.05], [-1.68, 8.23, 30.7], [-2.87, 4.83, 30.75], [-0.8, 1.71, 30.3], [1.1, 5.01, 29.48], [-1.48, 6.2, 29.37], [-3.0, 2.83, 29.51]], "relaxed_positions_A": [[-1.59, 4.78, 6.8], [-3.18, 3.18, 6.77], [-3.18, 3.18, 8.97], [-1.59, 4.78, 8.96], [-1.59, 4.78, 11.19], [-3.18, 3.18, 11.19], [-3.18, 3.18, 13.44], [-1.59, 4.78, 13.44], [-1.59, 4.78, 15.7], [-3.18, 3.18, 15.7], [-3.18, 3.18, 17.95], [-1.59, 4.78, 17.95], [-1.59, 4.78, 20.2], [-3.18, 3.18, 20.2], [-3.19, 3.19, 22.44], [-1.59, 4.78, 22.42], [-1.6, 4.78, 24.69], [-3.18, 3.19, 24.65], [-3.21, 3.2, 26.86], [-1.59, 4.74, 26.81], [-1.59, 7.96, 6.8], [-3.18, 6.37, 6.77], [-3.18, 6.37, 8.97], [-1.59, 7.96, 8.96], [-1.59, 7.96, 11.19], [-3.18, 6.37, 11.19], [-3.18, 6.37, 13.44], [-1.59, 7.96, 13.44], [-1.59, 7.96, 15.7], [-3.18, 6.37, 15.7], [-3.18, 6.37, 17.95], [-1.59, 7.96, 17.95], [-1.59, 7.96, 20.2], [-3.18, 6.37, 20.2], [-3.18, 6.37, 22.43], [-1.6, 7.96, 22.42], [-1.6, 7.96, 24.68], [-3.2, 6.38, 24.7], [-3.15, 6.36, 26.96], [-1.6, 7.99, 26.79], [-4.78, 4.78, 6.8], [-3.18, 9.55, 6.77], [-6.37, 3.18, 8.97], [-4.78, 4.78, 8.96], [-4.78, 4.78, 11.19], [0.0, 0.0, 11.19], [-6.37, 3.18, 13.44], [-4.78, 4.78, 13.44], [-4.78, 4.78, 15.7], [-6.37, 3.18, 15.7], [-6.37, 3.18, 17.95], [-4.78, 4.78, 17.95], [-4.78, 4.78, 20.2], [-6.37, 3.18, 20.2], [-6.36, 3.19, 22.43], [-4.78, 4.78, 22.43], [-4.76, 4.8, 24.68], [3.16, 6.36, 24.69], [-6.34, 3.21, 26.86], [-4.78, 4.78, 26.86], [1.59, 4.78, 6.8], [0.0, 3.18, 6.77], [0.0, 3.18, 8.97], [1.59, 4.78, 8.96], [1.59, 4.78, 11.19], [0.0, 3.18, 11.19], [0.0, 3.18, 13.44], [1.59, 4.78, 13.44], [1.59, 4.78, 15.7], [0.0, 3.18, 15.7], [0.0, 3.18, 17.95], [1.59, 4.78, 17.95], [1.59, 4.78, 20.2], [0.0, 3.18, 20.2], [-0.01, 3.18, 22.43], [1.59, 4.78, 22.46], [1.59, 4.78, 24.65], [0.02, 3.2, 24.7], [-0.03, 3.16, 26.86], [1.58, 4.79, 27.14], [-1.59, 1.59, 6.8], [0.0, 6.37, 6.77], [0.0, 6.37, 8.97], [-1.59, 1.59, 8.96], [-1.59, 1.59, 11.19], [0.0, 6.37, 11.19], [0.0, 6.37, 13.44], [-1.59, 1.59, 13.44], [-1.59, 1.59, 15.7], [0.0, 6.37, 15.7], [0.0, 6.37, 17.95], [-1.59, 1.59, 17.95], [-1.59, 1.59, 20.2], [0.0, 6.37, 20.2], [-0.01, 6.37, 22.43], [-1.59, 1.59, 22.43], [-1.6, 1.59, 24.67], [0.01, 6.36, 24.69], [-0.02, 6.4, 26.89], [-1.57, 1.57, 26.85], [1.72, 4.53, 53.81], [0.07, 1.21, 53.81], [-4.17, 3.38, 52.71], [-2.55, 6.63, 52.7], [0.29, 3.18, 52.43], [1.53, 6.54, 52.45], [-1.83, 4.24, 51.88], [-1.61, 8.11, 50.67], [-4.98, 5.81, 50.26], [2.64, 5.98, 50.29], [-2.68, 2.93, 49.6], [-1.27, 5.72, 49.6], [1.08, 4.67, 49.02], [-0.45, 1.65, 49.03], [-2.09, 6.26, 47.12], [-3.62, 3.26, 47.12], [0.45, 1.31, 46.55], [1.92, 4.16, 46.55], [-0.48, 7.56, 45.87], [-1.81, 4.23, 45.84], [1.6, 6.5, 45.32], [1.24, 2.71, 44.31], [-1.72, 8.17, 43.8], [-3.04, 4.84, 43.77], [-0.8, 1.54, 43.09], [0.92, 5.05, 43.09], [-1.44, 6.14, 42.52], [-3.1, 2.77, 42.52], [1.74, 4.54, 40.58], [0.09, 1.18, 40.58], [-3.98, 3.13, 40.02], [-2.26, 6.65, 40.02], [0.14, 3.24, 39.34], [1.45, 6.57, 39.3], [-1.94, 4.31, 38.79], [-1.58, 8.09, 37.78], [-4.99, 5.82, 37.27], [2.7, 5.97, 37.24], [-2.73, 2.9, 36.56], [-1.27, 5.76, 36.56], [1.09, 4.67, 35.99], [-0.44, 1.66, 35.99], [-2.11, 6.31, 34.11], [-3.63, 3.3, 34.07], [0.41, 1.29, 33.44], [1.84, 4.08, 33.48], [-0.45, 7.56, 32.87], [-1.75, 4.26, 32.91], [1.57, 6.4, 32.25], [1.4, 2.82, 31.1], [-1.66, 8.18, 30.82], [-2.87, 4.83, 30.8], [-0.82, 1.67, 30.33], [1.11, 4.99, 29.51], [-1.46, 6.19, 29.44], [-3.04, 2.8, 29.58]], "largest_force_eV_per_A": 0.03}, "notes_on_the_results": {"warnings": ["In r²SCAN's narrower gaps the two crystals' bands overlap, so charge that passes between them may make the offsets too small.", "The comparison with measurements had no search of the whole zone, and took every spin–orbit shift from r²SCAN, so it doesn't test how the edges of Cd₂GeAs₄ are found here."]}, "run_times": ["structure search with the learned potential PET-MAD and D3 (156 atoms): 316 s on 16 vCPUs (AMD EPYC).", "r²SCAN+rVV10 potentials and edges of a bulk crystal in our DFT code, 2 runs (2 to 28 atoms): 3 to 20 s each on 16 vCPUs (AMD EPYC).", "HSE06 band edges of a bulk crystal in our DFT code (2 atoms): 4 s on 16 vCPUs (AMD EPYC).", "HSE06 band edges of a bulk crystal in our DFT code (28 atoms): 53 s on 60 vCPUs (AMD EPYC).", "r²SCAN+rVV10 relaxation of a slab in our DFT code, 3 runs (56 to 156 atoms): 58 to 437 s each on 16 vCPUs (AMD EPYC, Intel Xeon).", "r²SCAN+rVV10 single point of a slab in our DFT code, 3 runs (56 to 156 atoms): 102 to 519 s each on 16 vCPUs (Intel Xeon).", "HSE06 band edges of ScN, at listed points and over the zone, in our DFT code (2 atoms): 10 s on 16 vCPUs (AMD EPYC).", "HSE06 band edges of Cd₂GeAs₄, at listed points and over the zone, in our DFT code (28 atoms): 30 s on 16 vCPUs (AMD EPYC)."]}